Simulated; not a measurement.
{"material": "Fd-3m Si(100) on P4₂/nmc HfO₂(001)", "family": "junctions of semiconductors and insulators", "design": {"substrate": "HfO2 P4_2/nmc", "film": "Si", "fit": 1}, "method": "One abrupt interface between two stoichiometric slabs in vacuum, at 0 K, with the film strained to the substrate. Indices are on the axes of each space group's standard setting. Each crystal was relaxed beforehand in r²SCAN+rVV10 in VASP. The learned potential PET-MAD ranked its faces and endings, and with D3 chose the arrangement, and but for magnetic metals and some other magnets set the film's thinning and inner displacements and each slab's far face, which DFT holds as they are. r²SCAN+rVV10 in our DFT code (PAW, 480 eV, dipole correction) relaxed up to 6 Å on each side of the interface, and the same atoms of each slab alone, for up to three pairs of endings. The values are those of the pair with the highest work of separation less the cost of its two cuts, which is the potential's less what the bare slabs gain in DFT. Band edges are those of the unstrained bulk crystals in HSE06, plus any spin–orbit shift from r²SCAN in VASP, lined up by the atoms' potentials in each slab's middle, and followed to the interface along any field there.", "check_against_measurements": {"summary": "The valence offsets were compared with published measurements on 103 pairs, whatever face was measured, and the conduction offsets on 40, many of them derived from measured gaps. They were 0.91 and 0.93 eV off (root mean square). Half of the valence offsets were within 0.38 eV, but 19 missed by over 1 eV, and the worst by 3.9 eV. Sorted afterwards, those with a face that is said to be made neutral by a partly filled plane, or with a warning of a field, did no better than predicting no change, and those with a gap of over 6 eV were about 1.2 eV off. The work and the dipole are unchecked. About a fifth of the library was added after this comparison: most of its magnets, ordered alloys and semimetals, every crystal of over 24 atoms, and those with Pr, Nd or a noble gas.", "properties": {"valence offset": {"bar": "missed, with a mean error in a change of 0.92 eV, against a bar of 0.35 and 1.76 for predicting no change", "least_change_taken_as_resolved": "0.95 eV"}, "conduction offset": {"bar": "missed, with a mean error in a change of 0.70 eV, against a bar of 0.35 and 1.42 for predicting no change", "least_change_taken_as_resolved": "0.95 eV"}}}, "known_limit": "Our DFT code often warns that a k-mesh, which is shifted off Γ, lacks the crystal's symmetry. For 107 bulk crystals with that warning, the HSE06 gaps were within 0.1 eV of VASP's. Its effect on the slabs is untested. A slab of diamond, Si, Ge or a Si–Ge alloy has its far face, away from the interface, capped with hydrogen, which the counts of atoms include.", "warnings": ["Nothing tests whether the two crystals would react, or whether this interface could be grown. Other faces, endings or oxygen contents can give very different values."], "caution": "Some of these results are doubtful; see the notes after them.", "substrate": {"formula": "HfO2", "space_group": "P4_2/nmc", "lattice_lengths_A": [3.564, 3.564, 5.152], "face": "(001)", "cells_in_the_ending": 1, "outer_planes_before_relaxing": "O, Hf at 1.0 Å, O at 2.1 Å, O at 2.6 Å", "hse06_gap_eV": 6.3, "r2scan_rvv10_gap_without_spin_orbit_coupling_eV": 5.16, "spin_orbit_coupling_included": true, "bare_ionisation_energy_eV": 9.07, "bare_electron_affinity_eV": 2.77}, "film": {"formula": "Si", "space_group": "Fd-3m", "lattice_lengths_A": [5.431, 5.431, 5.431], "face": "(100)", "cells_in_the_ending": 1, "outer_planes_before_relaxing": "Si, Si at 1.4 Å, Si at 2.7 Å", "note": "The lattice lengths are the unstrained crystal's, and the bare levels the strained film's.", "hse06_gap_eV": 1.12, "r2scan_rvv10_gap_without_spin_orbit_coupling_eV": 0.72, "spin_orbit_coupling_included": false, "bare_ionisation_energy_eV": 5.29, "bare_electron_affinity_eV": 4.17}, "fit": "4 cells of Si(100) on 5 of HfO₂(001), with [01-1] along [120], in 63.5 Å² and 181 atoms; the film is strained by +3.8% and +3.8% in the plane and −3.2% along its normal", "values": {"valence_offset_eV": 4.28, "conduction_offset_eV": -0.91, "work_of_separation_J_per_m2": 1.36, "shortest_distance_across_A": 1.71, "interface_dipole_eV": 0.5, "alignment": "straddling (type I), with the lower conduction edge in Si and the higher valence edge in Si"}, "standard_errors": {}, "definitions": {"valence_offset_eV": "The film's valence edge less the substrate's.", "conduction_offset_eV": "The film's conduction edge less the substrate's.", "work_of_separation_J_per_m2": "The energy to part the interface into two relaxed slabs, with the film still strained.", "shortest_distance_across_A": "The shortest distance between an atom of the substrate and one of the film.", "interface_dipole_eV": "How far joining raises the film's levels against the substrate's, from where a common vacuum level puts them."}, "search": ["the learned potential PET-MAD, with D3's dispersion, relaxed 32 placings, and has a work of separation of 1.52 J/m² for this one", "HfO₂ ends, before relaxing and in one cell of its face, in O, Hf at 1.0 Å, O at 2.1 Å, O at 2.6 Å", "Si ends, before relaxing and in one cell of its face, in Si, Si at 1.4 Å, Si at 2.7 Å"], "other_endings": [], "bonding": "shortest distance across 1.71 Å (Si–O, the film's atom first); contacts within 1.17 times their covalent radii and 0.7 Å of both atoms' shortest: Si–O 3.1 per nm² at 1.71–1.75 Å, Si–Hf 4.7 per nm² at 2.78–3.07 Å", "structure": {"cell_A": [[3.564, 7.128, 0.0], [-7.128, 3.564, 0.0], [0.0, 0.0, 56.0]], "symbols": "O Hf O O Hf O O Hf O O Hf O O Hf O O Hf O O Hf O O Hf O O Hf O O Hf O O Hf O O Hf O O Hf O O Hf O O Hf O O Hf O O Hf O O Hf O O Hf O O Hf O O Hf O O Hf O O Hf O O Hf O O Hf O O Hf O O Hf O O Hf O O Hf O O Hf O O Hf O O Hf O O Hf O O Hf O O Hf O Si Si Si Si Si Si Si Si Si Si Si Si Si Si Si Si Si H H Si Si Si Si Si Si Si Si Si Si Si Si Si Si Si Si Si H H Si Si Si Si Si Si Si Si Si Si Si Si Si Si Si Si Si H H Si Si Si Si Si Si Si Si Si Si Si Si Si Si Si Si Si H H", "substrate_atoms": 105, "positions_from_the_learned_potential_A": [[-1.81, 3.57, 7.45], [-1.8, 5.35, 8.39], [-3.59, 5.36, 9.33], [-1.8, 3.57, 10.06], [-3.59, 3.56, 11.03], [-3.57, 5.35, 12.03], [-1.78, 3.56, 12.63], [-1.78, 5.35, 13.64], [-3.56, 5.35, 14.68], [-1.78, 3.56, 15.18], [-3.56, 3.56, 16.22], [-3.56, 5.35, 17.26], [-1.78, 3.56, 17.76], [-1.78, 5.35, 18.8], [-3.57, 5.35, 19.93], [-1.85, 3.55, 20.44], [-3.57, 3.69, 21.54], [-3.67, 5.48, 22.55], [-1.98, 3.55, 23.2], [-1.36, 5.28, 24.14], [-4.74, 6.83, 25.17], [-1.81, 7.14, 7.45], [-1.8, 8.92, 8.39], [-3.59, 8.92, 9.33], [-1.8, 7.14, 10.06], [-3.59, 7.13, 11.03], [-3.57, 8.91, 12.03], [-1.78, 7.13, 12.63], [-1.78, 8.91, 13.64], [-3.56, 8.91, 14.68], [-1.78, 7.13, 15.18], [-3.56, 7.13, 16.22], [-3.56, 8.91, 17.26], [-1.78, 7.13, 17.76], [-1.78, 8.91, 18.8], [-3.56, 8.94, 19.91], [-1.81, 7.13, 20.5], [-3.64, 7.12, 21.33], [-3.33, 8.84, 22.53], [-1.95, 7.09, 23.87], [-1.62, 8.98, 24.08], [-3.37, 9.54, 25.15], [-5.37, 3.57, 7.45], [-5.37, 5.35, 8.39], [-0.02, 1.79, 9.33], [-5.37, 3.57, 10.06], [3.54, 7.13, 11.03], [-0.0, 1.78, 12.03], [-5.34, 3.56, 12.63], [-5.35, 5.35, 13.64], [0.0, 1.78, 14.68], [-5.35, 3.56, 15.18], [0.0, 0.0, 16.22], [0.0, 1.78, 17.26], [-5.35, 3.56, 17.76], [-5.35, 5.35, 18.8], [0.01, 1.79, 19.86], [-5.31, 3.55, 20.47], [-3.55, 10.61, 21.39], [-0.08, 1.82, 22.37], [-5.28, 3.67, 23.16], [-5.61, 5.54, 23.8], [-0.12, 1.8, 24.95], [1.76, 3.57, 7.45], [1.76, 5.35, 8.39], [-0.02, 5.36, 9.33], [1.76, 3.57, 10.06], [-0.02, 3.56, 11.03], [-0.0, 5.35, 12.03], [-5.34, 7.13, 12.63], [1.78, 5.35, 13.64], [-0.0, 5.35, 14.68], [1.78, 3.56, 15.18], [0.0, 3.56, 16.22], [-0.0, 5.35, 17.26], [1.78, 3.56, 17.76], [1.78, 5.35, 18.8], [-0.0, 5.35, 19.84], [1.77, 3.59, 20.26], [0.0, 3.65, 21.27], [-0.36, 5.41, 22.3], [1.62, 3.76, 22.76], [2.15, 5.2, 24.12], [0.42, 5.43, 24.94], [1.76, 7.14, 7.45], [-1.8, 1.79, 8.39], [-0.02, 8.92, 9.33], [1.76, 7.14, 10.06], [-0.02, 7.13, 11.03], [-0.0, 8.91, 12.03], [1.78, 7.13, 12.63], [-1.78, 1.78, 13.64], [-3.56, 1.78, 14.68], [1.78, 7.13, 15.18], [0.0, 7.13, 16.22], [-3.56, 1.78, 17.26], [1.78, 7.13, 17.76], [-1.78, 1.78, 18.8], [0.0, 8.81, 19.86], [1.83, 7.1, 20.37], [0.05, 7.15, 21.31], [-0.11, 8.84, 22.51], [1.87, 6.97, 23.0], [-1.75, 1.69, 23.89], [0.18, 8.66, 25.16], [-1.64, 4.78, 47.62], [-3.43, 5.67, 46.33], [-4.32, 3.89, 45.02], [-2.53, 3.0, 43.7], [-1.65, 4.78, 42.39], [-3.43, 5.67, 41.08], [-4.32, 3.89, 39.76], [-2.54, 3.0, 38.45], [-1.65, 4.78, 37.14], [-3.43, 5.67, 35.82], [-4.32, 3.89, 34.51], [-2.54, 3.0, 33.19], [-1.65, 4.78, 31.88], [-3.43, 5.67, 30.64], [-4.37, 3.9, 29.36], [-2.66, 3.1, 27.98], [-2.37, 5.05, 26.66], [-1.13, 5.82, 48.53], [-2.15, 3.76, 48.55], [0.14, 8.35, 47.62], [-1.65, 9.23, 46.33], [-2.53, 7.45, 45.02], [-0.75, 6.56, 43.7], [0.14, 8.34, 42.39], [-1.65, 9.23, 41.08], [-2.54, 7.45, 39.76], [-0.76, 6.56, 38.45], [0.14, 8.34, 37.14], [-1.65, 9.23, 35.82], [-2.54, 7.45, 34.51], [-0.76, 6.56, 33.19], [0.14, 8.34, 31.88], [-1.64, 9.25, 30.65], [-2.47, 7.44, 29.41], [-0.88, 6.55, 27.87], [-0.43, 8.67, 26.81], [-2.91, 2.26, 48.53], [-0.37, 7.32, 48.55], [-5.21, 6.57, 47.62], [0.14, 3.89, 46.33], [-0.75, 2.1, 45.02], [-6.1, 4.78, 43.7], [-5.21, 6.56, 42.39], [0.14, 3.89, 41.08], [-0.76, 2.11, 39.76], [-6.1, 4.78, 38.45], [-5.21, 6.56, 37.14], [0.14, 3.89, 35.82], [-0.76, 2.11, 34.51], [-6.1, 4.78, 33.19], [-5.21, 6.56, 31.88], [0.14, 3.88, 30.49], [-0.75, 2.1, 29.1], [-6.0, 4.76, 27.83], [-4.42, 6.29, 26.78], [-4.7, 7.6, 48.53], [-5.72, 5.54, 48.55], [-3.43, 10.13, 47.62], [1.92, 7.45, 46.33], [1.03, 5.67, 45.02], [-4.32, 8.34, 43.7], [-3.43, 10.12, 42.39], [1.92, 7.45, 41.08], [1.03, 5.67, 39.76], [-4.32, 8.34, 38.45], [-3.43, 10.12, 37.14], [1.92, 7.45, 35.82], [1.03, 5.67, 34.51], [-4.32, 8.34, 33.19], [-3.43, 10.12, 31.88], [1.92, 7.45, 30.49], [1.02, 5.68, 29.12], [-4.17, 8.27, 28.04], [-2.77, 9.72, 26.79], [-6.48, 4.04, 48.53], [-3.93, 9.1, 48.55]], "relaxed_positions_A": [[-1.81, 3.57, 7.45], [-1.8, 5.35, 8.39], [-3.59, 5.36, 9.33], [-1.8, 3.57, 10.06], [-3.59, 3.56, 11.03], [-3.57, 5.35, 12.03], [-1.78, 3.56, 12.63], [-1.78, 5.35, 13.64], [-3.56, 5.35, 14.68], [-1.78, 3.56, 15.18], [-3.56, 3.56, 16.22], [-3.56, 5.35, 17.26], [-1.78, 3.56, 17.76], [-1.78, 5.35, 18.8], [-3.58, 5.32, 19.87], [-1.83, 3.49, 20.39], [-3.54, 3.72, 21.51], [-3.32, 5.46, 22.52], [-1.84, 3.57, 23.1], [-1.47, 5.38, 23.96], [-4.97, 6.8, 25.24], [-1.81, 7.14, 7.45], [-1.8, 8.92, 8.39], [-3.59, 8.92, 9.33], [-1.8, 7.14, 10.06], [-3.59, 7.13, 11.03], [-3.57, 8.91, 12.03], [-1.78, 7.13, 12.63], [-1.78, 8.91, 13.64], [-3.56, 8.91, 14.68], [-1.78, 7.13, 15.18], [-3.56, 7.13, 16.22], [-3.56, 8.91, 17.26], [-1.78, 7.13, 17.76], [-1.78, 8.91, 18.8], [-3.56, 8.89, 19.81], [-1.8, 7.05, 20.43], [-3.62, 7.07, 21.35], [-3.46, 8.83, 22.36], [-1.48, 7.22, 23.22], [-1.84, 9.07, 23.99], [-3.53, 8.91, 24.87], [-5.37, 3.57, 7.45], [-5.37, 5.35, 8.39], [-0.02, 1.79, 9.33], [-5.37, 3.57, 10.06], [3.54, 7.13, 11.03], [-0.0, 1.78, 12.03], [-5.34, 3.56, 12.63], [-5.35, 5.35, 13.64], [0.0, 1.78, 14.68], [-5.35, 3.56, 15.18], [0.0, 0.0, 16.22], [0.0, 1.78, 17.26], [-5.35, 3.56, 17.76], [-5.35, 5.35, 18.8], [0.01, 1.72, 19.84], [-5.3, 3.51, 20.39], [-3.54, 10.63, 21.37], [-0.19, 1.72, 22.43], [-5.36, 3.71, 23.0], [-5.9, 5.35, 24.2], [-0.48, 1.89, 25.09], [1.76, 3.57, 7.45], [1.76, 5.35, 8.39], [-0.02, 5.36, 9.33], [1.76, 3.57, 10.06], [-0.02, 3.56, 11.03], [-0.0, 5.35, 12.03], [-5.34, 7.13, 12.63], [1.78, 5.35, 13.64], [0.0, 5.35, 14.68], [1.78, 3.56, 15.18], [0.0, 3.56, 16.22], [0.0, 5.35, 17.26], [1.78, 3.56, 17.76], [1.78, 5.35, 18.8], [-0.01, 5.27, 19.79], [1.77, 3.53, 20.28], [0.01, 3.51, 21.34], [-0.03, 5.28, 22.29], [1.67, 3.38, 22.79], [1.88, 5.06, 23.93], [0.23, 5.27, 24.92], [1.76, 7.14, 7.45], [-1.8, 1.79, 8.39], [-0.02, 8.92, 9.33], [1.76, 7.14, 10.06], [-0.02, 7.13, 11.03], [-0.0, 8.91, 12.03], [1.78, 7.13, 12.63], [-1.78, 1.78, 13.64], [-3.56, 1.78, 14.68], [1.78, 7.13, 15.18], [0.0, 7.13, 16.22], [-3.56, 1.78, 17.26], [1.78, 7.13, 17.76], [-1.78, 1.78, 18.8], [-0.0, 8.72, 19.77], [1.8, 7.04, 20.4], [-0.01, 7.14, 21.4], [0.01, 8.99, 22.35], [1.73, 6.98, 23.06], [-1.96, 1.71, 23.84], [-0.01, 9.0, 25.1], [-1.39, 5.44, 47.62], [-3.17, 6.32, 46.33], [-4.06, 4.54, 45.01], [-2.28, 3.65, 43.7], [-1.39, 5.43, 42.39], [-3.17, 6.32, 41.07], [-4.06, 4.54, 39.76], [-2.28, 3.65, 38.45], [-1.39, 5.43, 37.13], [-3.17, 6.32, 35.82], [-4.06, 4.54, 34.51], [-2.28, 3.65, 33.19], [-1.39, 5.43, 31.88], [-3.16, 6.33, 30.62], [-4.03, 4.51, 29.39], [-2.37, 3.72, 27.86], [-2.21, 5.79, 26.61], [-0.88, 6.47, 48.53], [-1.9, 4.41, 48.55], [0.39, 9.0, 47.62], [-1.39, 9.89, 46.33], [-2.28, 8.1, 45.01], [-0.5, 7.21, 43.7], [0.39, 9.0, 42.39], [-1.39, 9.89, 41.07], [-2.28, 8.1, 39.76], [-0.5, 7.21, 38.45], [0.39, 9.0, 37.13], [-1.39, 9.89, 35.82], [-2.28, 8.1, 34.51], [-0.5, 7.21, 33.19], [0.39, 9.0, 31.88], [-1.4, 9.87, 30.62], [-2.31, 8.12, 29.31], [-0.66, 7.2, 27.86], [-0.31, 9.31, 26.8], [-2.66, 2.91, 48.53], [-0.11, 7.98, 48.55], [-4.95, 7.22, 47.62], [0.39, 4.54, 46.33], [-0.5, 2.76, 45.01], [-5.84, 5.43, 43.7], [-4.96, 7.21, 42.39], [0.39, 4.54, 41.07], [-0.5, 2.76, 39.76], [-5.85, 5.43, 38.45], [-4.96, 7.21, 37.13], [0.39, 4.54, 35.82], [-0.5, 2.76, 34.51], [-5.85, 5.43, 33.19], [-4.96, 7.21, 31.88], [0.4, 4.54, 30.47], [-0.51, 2.76, 29.11], [-5.71, 5.39, 28.01], [-4.32, 6.88, 26.82], [-4.44, 8.25, 48.53], [-5.46, 6.19, 48.55], [-3.17, 10.78, 47.62], [2.17, 8.1, 46.33], [1.29, 6.32, 45.01], [-4.06, 9.0, 43.7], [-3.17, 10.78, 42.39], [2.17, 8.1, 41.07], [1.28, 6.32, 39.76], [-4.06, 9.0, 38.45], [-3.17, 10.78, 37.13], [2.17, 8.1, 35.82], [1.28, 6.32, 34.51], [-4.06, 9.0, 33.19], [-3.17, 10.78, 31.88], [2.15, 8.1, 30.47], [1.28, 6.32, 29.06], [-3.93, 9.05, 27.8], [-2.35, 10.58, 26.62], [-6.22, 4.69, 48.53], [-3.68, 9.76, 48.55]], "largest_force_eV_per_A": 0.062}, "notes_on_the_results": {"warnings": ["Alone, the slab of Si has states deep in its gap, as a face that isn't fully reconstructed does. Its bare levels, the dipole and the work may therefore be far from a real surface's.", "The joined cell has rearranged, moving an atom of O in HfO₂ by 2.0 Å, and another search could end elsewhere."]}, "run_times": ["structure search with the learned potential PET-MAD and D3 (181 atoms): 661 s on 16 vCPUs (AMD EPYC).", "r²SCAN+rVV10 potentials and edges of a bulk crystal in our DFT code, 2 runs (2 to 6 atoms): 4 to 5 s each on 16 vCPUs (AMD EPYC, Intel Xeon).", "HSE06 band edges of a bulk crystal in our DFT code, 2 runs (2 to 6 atoms): 6 to 7 s each on 16 vCPUs (AMD EPYC, Intel Xeon).", "r²SCAN+rVV10 relaxation of a slab in our DFT code, 4 runs (76 to 181 atoms): 29 to 1,039 s each on 16 vCPUs (AMD EPYC).", "r²SCAN+rVV10 single point of a slab in our DFT code, 3 runs (76 to 181 atoms): 26 to 344 s each on 16 vCPUs (AMD EPYC)."]}